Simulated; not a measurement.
{"series": "Adsorption of SiH3(NMe2) on metals with adsorbed O", "what_changes": "the metal, with its usual cover of O", "about": "These values are gathered from the members' own records, and the series may have further members that aren't given here. A pair of members is compared in the methods that have both. The methods disagree on it if two put it in opposite orders, each by more than any stated margin, and it's otherwise too close to tell if one is within that margin. Signs are counted likewise. A percentage is null where the mean size is within the margin. Agreement between methods doesn't show that they're right.", "quantities": [{"quantity": "adsorption energy, in eV", "methods_and_checks": ["Plane-wave PAW DFT, with one adsorbate in a periodic slab's cell. A learned potential proposed the poses, r²SCAN+rVV10 relaxed the best, and the other functionals took its lowest structure, which they relaxed again on metals and left as it was elsewhere, so another form may be lower in them. Each value is for the lowest structure found in which the adsorbate stays whole, counted from the clean slab and the free adsorbate, and is negative for binding. A member that reacted in every start, or in effect in its lowest structure, is missing. Reactions weren't searched for and no barrier was calculated, so a member with no remark on a lower product may be only metastable too. Members can also differ in their cell, as each one's coverage shows, and unlike surfaces in their slab's thickness and in how fully they're ended."], "members": [{"member": "Mo(110), with half a layer of O in threefold hollows (2×1)", "note": "0.9 per nm²; H bonded to the surface's Mo at 1.89 Å; the search also met a lower product of a reaction, at -2.04 eV in r²SCAN+rVV10; its class is unchecked against measurements", "r²SCAN+rVV10": -1.01, "rev-vdW-DF2": -0.91, "vdW-DF2": -0.69}, {"member": "Ru(0001), with a quarter layer of O in hcp hollows (2×2)", "note": "1.0 per nm²; N bonded to the surface's Ru at 2.40 Å; the search also met a lower product of a reaction, at -3.16 eV in r²SCAN+rVV10; its class is unchecked against measurements", "r²SCAN+rVV10": -1.3, "rev-vdW-DF2": -1.09, "vdW-DF2": -0.78}, {"member": "W(110), with half a layer of O in threefold hollows (2×1)", "note": "0.9 per nm²; Si bonded to the surface's W at 2.52 Å, with 1 Si–H bond much stretched; the search also met a lower product of a reaction, at -1.88 eV in r²SCAN+rVV10; its class is unchecked against measurements; its own record has a doubt", "r²SCAN+rVV10": -1.66, "vdW-DF2": -0.42}, {"member": "Ir(111), with a quarter layer of O in fcc hollows (2×2)", "note": "1.0 per nm²; N bonded to the surface's Ir at 2.28 Å; the search also met a lower product of a reaction, at -4.59 eV in r²SCAN+rVV10; its class is unchecked against measurements", "r²SCAN+rVV10": -1.43, "rev-vdW-DF2": -1.18, "vdW-DF2": -0.78}, {"member": "Pt(111), with a quarter layer of O in fcc hollows (2×2)", "note": "0.9 per nm²; N bonded to the surface's Pt at 2.26 Å; the search also met a lower product of a reaction, at -5.40 eV in r²SCAN+rVV10; its class is unchecked against measurements", "r²SCAN+rVV10": -1.22, "rev-vdW-DF2": -1.0, "vdW-DF2": -0.73}], "agreement": {"margin": 0.05, "all methods": {"on_each_member's_sign": {"agree": 5, "disagree": 0}, "on_each_pair's_order": {"agree": 2, "disagree": 4, "too_close_to_tell": 4}}, "vdW-DF2 against r²SCAN+rVV10": {"on_each_member's_sign": {"agree": 5, "disagree": 0}, "on_each_pair's_order": {"agree": 2, "disagree": 4, "too_close_to_tell": 4}, "mean_difference": 0.644, "mean_absolute_difference_as_percent_of_the_mean_size": 48.6, "mean_absolute_difference_in_changes_between_members_as_percent_of_their_mean_size": 132.5}, "rev-vdW-DF2 against r²SCAN+rVV10": {"on_each_member's_sign": {"agree": 4, "disagree": 0}, "on_each_pair's_order": {"agree": 6, "disagree": 0}, "mean_difference": 0.195, "mean_absolute_difference_as_percent_of_the_mean_size": 15.7, "mean_absolute_difference_in_changes_between_members_as_percent_of_their_mean_size": 34.3}}}]}